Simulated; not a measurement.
{"material": "amorphous Si₅₈La₃₄Ti₈ oxide", "family": "silicate, aluminate and oxynitride glasses", "design": {"Al": 0, "Mg": 0, "Sr": 0, "La": 34, "Y": 0, "Sc": 0, "Ta": 0, "Ti": 8, "nitrogen": 0}, "nominal_atomic_percent": {"Si": 20.5, "La": 12.01, "Ti": 2.83, "O": 64.66}, "method": "One small cell of this glass, which a learned potential quenched from the melt. r²SCAN in the DFT code relaxed the atoms without spin, in a cell whose volume the potential had set, and HSE06 was run on the result. A gap lies between a cell's highest filled and lowest empty levels at Γ, so tail and defect states count. The formation energy is from the elements' crystals and O₂ and N₂ molecules, with no correction. The quench is many orders of magnitude faster than any real melt's, and the glass has no hydrogen or pores, so a deposited film may be denser or lighter. This composition may crystallise or unmix when it is really melted.", "check_against_measurements": "None of these values has been checked against measurements.", "atoms_in_the_cell": {"La": 10, "O": 53, "Si": 17, "Ti": 2}, "shows_crystalline_order": false, "formation_energy_ev_per_atom": -3.229, "r2scan_gap_ev": 3.824, "hse06_gap_ev": 5.188, "relaxation": {"converged": true, "steps": 8, "energy_change_ev": -0.134, "largest_force_left_ev_per_angstrom": 0.049}, "structure_from_the_learned_potential": {"cubic_cell_side_angstrom": 10.681, "positions_angstrom": {"La": [[1.563, 6.237, 7.448], [9.959, 9.489, 6.45], [7.112, 4.777, 4.585], [9.23, 1.081, 3.446], [6.158, 2.79, 9.454], [3.8, 7.18, 3.941], [5.347, 1.559, 5.486], [7.519, 10.188, 10.212], [3.35, 10.391, 1.935], [0.62, 4.487, 2.789]], "O": [[4.886, 4.004, 4.852], [8.04, 8.036, 6.501], [9.533, 2.714, 7.651], [0.014, 9.89, 1.622], [8.101, 7.026, 8.75], [7.701, 7.888, 2.73], [0.265, 1.12, 10.578], [1.218, 3.873, 8.293], [7.232, 2.377, 3.306], [1.87, 7.104, 9.461], [1.277, 9.541, 7.59], [9.88, 5.338, 8.208], [2.566, 4.096, 1.632], [1.223, 0.641, 5.769], [1.967, 8.616, 3.007], [4.224, 5.454, 10.644], [10.27, 7.203, 6.779], [3.317, 7.701, 6.33], [4.63, 2.373, 7.633], [8.125, 5.477, 6.374], [1.827, 9.624, 10.486], [2.175, 1.334, 8.138], [5.138, 9.006, 2.801], [7.541, 1.041, 8.256], [8.299, 1.617, 0.268], [6.87, 9.511, 4.675], [10.023, 3.538, 10.112], [0.345, 2.722, 4.362], [1.911, 0.912, 3.23], [8.613, 6.568, 0.618], [7.36, 10.441, 2.212], [2.884, 2.522, 5.174], [3.214, 4.472, 6.909], [8.852, 0.844, 5.879], [6.218, 7.252, 10.577], [7.168, 2.769, 6.291], [3.757, 8.026, 0.492], [5.033, 6.351, 2.222], [10.256, 9.494, 4.096], [4.827, 1.129, 3.133], [2.41, 5.176, 4.528], [9.728, 9.604, 9.829], [8.867, 5.442, 3.034], [5.695, 0.819, 0.339], [3.78, 8.871, 8.75], [5.641, 8.936, 6.904], [10.368, 7.388, 2.411], [5.217, 3.293, 1.251], [7.095, 4.79, 9.854], [3.591, 3.132, 9.969], [10.107, 2.666, 1.87], [3.577, 10.382, 6.564], [5.957, 7.031, 5.03]], "Si": [[10.296, 3.832, 8.547], [1.573, 1.709, 4.566], [4.853, 6.767, 0.692], [8.29, 1.853, 7.027], [2.058, 0.147, 7.084], [4.038, 8.885, 7.145], [7.523, 6.308, 10.092], [6.634, 8.27, 5.782], [0.362, 8.831, 2.851], [8.869, 6.493, 7.356], [3.839, 4.014, 0.673], [2.734, 8.353, 9.899], [9.804, 2.226, 0.348], [0.264, 10.174, 0.009], [6.729, 9.183, 3.046], [8.823, 6.823, 2.204], [3.356, 4.113, 5.325]], "Ti": [[2.99, 2.966, 8.236], [6.073, 1.726, 2.001]]}}, "structure_relaxed_by_dft": {"cubic_cell_side_angstrom": 10.681, "positions_angstrom": {"La": [[1.536, 6.218, 7.494], [9.925, 9.505, 6.442], [7.116, 4.779, 4.636], [9.201, 1.06, 3.399], [6.178, 2.791, 9.422], [3.82, 7.127, 3.951], [5.34, 1.578, 5.472], [7.523, 10.154, 10.197], [3.333, 10.366, 1.949], [0.611, 4.454, 2.754]], "O": [[4.86, 4.006, 4.868], [8.02, 8.053, 6.566], [9.496, 2.715, 7.649], [0.063, 9.902, 1.623], [8.14, 7.043, 8.793], [7.674, 7.896, 2.699], [0.335, 1.124, 10.573], [1.208, 3.825, 8.279], [7.202, 2.36, 3.336], [1.896, 7.133, 9.49], [1.25, 9.532, 7.6], [9.894, 5.335, 8.207], [2.559, 4.153, 1.578], [1.157, 0.665, 5.798], [1.967, 8.587, 3.026], [4.258, 5.471, 10.586], [10.264, 7.227, 6.791], [3.296, 7.674, 6.35], [4.63, 2.346, 7.614], [8.106, 5.492, 6.413], [1.871, 9.646, 10.492], [2.197, 1.307, 8.147], [5.119, 9.015, 2.85], [7.548, 0.976, 8.2], [8.365, 1.56, 0.263], [6.909, 9.498, 4.685], [10.007, 3.528, 10.103], [0.342, 2.725, 4.336], [1.94, 0.888, 3.278], [8.63, 6.545, 0.645], [7.327, 10.454, 2.239], [2.859, 2.515, 5.212], [3.212, 4.458, 6.934], [8.836, 0.889, 5.816], [6.251, 7.246, 10.59], [7.132, 2.791, 6.338], [3.802, 8.056, 0.465], [4.999, 6.343, 2.195], [10.243, 9.508, 4.084], [4.801, 1.148, 3.081], [2.386, 5.147, 4.531], [9.752, 9.616, 9.847], [8.859, 5.453, 3.069], [5.741, 0.852, 0.323], [3.785, 8.918, 8.728], [5.61, 8.956, 6.881], [10.356, 7.401, 2.44], [5.205, 3.325, 1.238], [7.138, 4.784, 9.853], [3.608, 3.142, 9.942], [10.131, 2.644, 1.854], [3.527, 10.365, 6.507], [5.974, 7.032, 5.039]], "Si": [[10.291, 3.815, 8.534], [1.56, 1.703, 4.591], [4.867, 6.774, 0.668], [8.278, 1.847, 7.0], [2.03, 0.132, 7.081], [4.007, 8.886, 7.116], [7.558, 6.295, 10.111], [6.638, 8.281, 5.802], [0.369, 8.837, 2.857], [8.875, 6.513, 7.378], [3.842, 4.053, 0.636], [2.763, 8.379, 9.884], [9.85, 2.203, 0.325], [0.299, 10.182, 0.006], [6.72, 9.188, 3.064], [8.815, 6.825, 2.228], [3.328, 4.11, 5.351]], "Ti": [[2.994, 2.942, 8.218], [6.047, 1.76, 1.992]]}}, "run_times": ["a learned potential's quench at 7 K/ps in LAMMPS, 4 melts to a run, 4 runs (399 to 402 atoms): 3,809 to 3,878 s each on 4 vCPUs (AMD EPYC).", "a learned potential's quench of 6 small cells in LAMMPS (82 atoms): 194 s on 4 vCPUs (AMD EPYC).", "r²SCAN relaxation, 6 runs (79 to 82 atoms): 59 to 116 s each on 16 vCPUs (Intel Xeon).", "r²SCAN single point, 6 runs (79 to 82 atoms): 11 to 29 s each on 16 vCPUs (Intel Xeon).", "HSE06 single point, 6 runs (79 to 82 atoms): 15 to 49 s each on 16 vCPUs (Intel Xeon)."]}